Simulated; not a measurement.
{"formula": "Cs2Ca2Si3O9", "space_group": "Pc", "property": "band gap", "method": {"name": "HSE06, without phonons or spin–orbit coupling, but for the values that name the coupling", "program": "dft", "known_error": "In our tests on crystals other than halides to which it gave 4 to 6 eV, HSE06 missed 14 measured band gaps by 0.4 eV on average, nearly always too narrow, and 28 edges of absorption by as much, either way."}, "notes": ["Coordinates of k are in the reciprocal axes of the conventional cell."], "values": {"band_gap_eV": 5.99, "gap_type": "direct", "valence_top_at": "Γ", "conduction_bottom_at": "Γ", "least_direct_gap_eV": 5.99, "band_gap_with_spin_orbit_eV": 5.99}, "structure": {"cell": {"a": 6.654, "b": 7.52, "c": 12.297, "beta": 119.56}, "sites": [["Cs", "2a", 0, 0.1031, 0], ["Cs", "2a", 0.3901, 0.1591, 0.3739], ["Ca", "2a", 0.4391, 0.3376, 0.689], ["Ca", "2a", 0.9133, 0.4371, 0.4161], ["Si", "2a", 0.4398, 0.3572, 0.9569], ["Si", "2a", 0.6808, 0.0785, 0.1832], ["Si", "2a", 0.9866, 0.2546, 0.7175], ["O", "2a", 0.039, 0.3258, 0.611], ["O", "2a", 0.2422, 0.2266, 0.8459], ["O", "2a", 0.3134, 0.4907, 0.0071], ["O", "2a", 0.4656, 0.0446, 0.6588], ["O", "2a", 0.5737, 0.4498, 0.8925], ["O", "2a", 0.6109, 0.2124, 0.0626], ["O", "2a", 0.7937, 0.1868, 0.3118], ["O", "2a", 0.8251, 0.3704, 0.7525], ["O", "2a", 0.8855, 0.0486, 0.6819]], "relaxed_in": "r²SCAN", "starting_structure": "a guess, made by putting other elements into another crystal's structure, and relaxing or resizing it with learned potentials"}, "ground_state": {"method": "r²SCAN", "program": "dft", "energy_above_hull_meV_per_atom": 0, "band_gap_eV": 5.0, "magnetic_order": "none"}, "notes_on_the_results": {"notes": ["The valence bands are as high at the zone-boundary point k = (0, 0.5, 0), to within 0.01 eV.", "Spin–orbit coupling doesn't change the gap in r²SCAN on this structure, and so is taken not to change HSE06's."]}, "run_times": {"this_property": ["HSE06 single point with band energies (32 atoms, 12 k-points, bands at 6 k-points): 36 s on 16 vCPUs (Intel Xeon).", "r²SCAN+SOC single point with band energies (32 atoms, 24 k-points, with a search for the band edges over many further k-points): 4.2 min on 16 vCPUs (Intel Xeon).", "Together these used 77 vCPU-minutes.", "Of these, the runs added for a study of the band edges with spin–orbit coupling (methods run: r²SCAN+SOC) used 67 vCPU-minutes.", "A calculation may also rest on runs that weren't added for it."]}}